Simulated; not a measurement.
{"material": "amorphous Si₄₄Y₃₁Sc₂₅ oxynitride with 21% N", "family": "silicate, aluminate and oxynitride glasses", "design": {"Al": 0, "Mg": 0, "Sr": 0, "La": 0, "Y": 31, "Sc": 25, "Ta": 0, "Ti": 0, "nitrogen": 21}, "nominal_atomic_percent": {"Si": 17.21, "Y": 12.13, "Sc": 9.78, "O": 48.1, "N": 12.79}, "method": "One small cell of this glass, which a learned potential quenched from the melt. r²SCAN in the DFT code relaxed the atoms without spin, in a cell whose volume the potential had set, and HSE06 was run on the result. A gap lies between a cell's highest filled and lowest empty levels at Γ, so tail and defect states count. The formation energy is from the elements' crystals and O₂ and N₂ molecules, with no correction. The quench is many orders of magnitude faster than any real melt's, and the glass has no hydrogen or pores, so a deposited film may be denser or lighter. This composition may crystallise, unmix or lose nitrogen when it is really melted.", "check_against_measurements": "None of these values has been checked against measurements.", "atoms_in_the_cell": {"N": 10, "O": 38, "Sc": 8, "Si": 13, "Y": 10}, "shows_crystalline_order": false, "formation_energy_ev_per_atom": -2.989, "r2scan_gap_ev": 3.417, "hse06_gap_ev": 4.514, "relaxation": {"converged": true, "steps": 12, "energy_change_ev": -0.249, "largest_force_left_ev_per_angstrom": 0.059}, "structure_from_the_learned_potential": {"cubic_cell_side_angstrom": 10.049, "positions_angstrom": {"N": [[9.044, 1.286, 9.523], [5.672, 2.421, 4.355], [6.144, 7.681, 6.913], [1.317, 1.836, 6.58], [8.949, 2.318, 2.238], [3.778, 3.565, 6.136], [5.757, 5.384, 5.011], [7.173, 4.973, 2.782], [9.782, 5.575, 3.821], [3.936, 0.694, 2.548]], "O": [[2.069, 0.693, 0.608], [2.276, 8.096, 1.757], [0.071, 4.007, 9.336], [5.232, 5.371, 7.647], [8.053, 6.003, 9.199], [1.008, 6.526, 8.837], [1.524, 5.176, 1.084], [4.37, 9.694, 0.06], [7.828, 5.438, 6.661], [5.154, 4.773, 0.265], [1.332, 8.719, 4.309], [6.792, 1.003, 1.266], [6.764, 2.947, 7.621], [7.575, 3.364, 0.348], [8.979, 2.931, 5.519], [6.703, 7.845, 0.438], [0.678, 5.508, 6.468], [8.164, 0.391, 4.307], [2.607, 8.415, 6.97], [2.413, 6.063, 4.691], [5.961, 0.349, 6.565], [2.545, 4.348, 8.678], [9.788, 9.728, 2.34], [9.359, 8.072, 5.964], [8.803, 8.439, 9.011], [8.498, 0.267, 7.036], [7.263, 7.468, 3.977], [3.504, 1.467, 7.846], [5.061, 6.971, 2.641], [3.758, 7.265, 9.004], [9.113, 7.03, 1.352], [5.61, 9.645, 4.142], [3.444, 0.937, 5.172], [4.191, 2.353, 0.387], [1.307, 3.665, 4.595], [0.557, 1.275, 4.105], [0.719, 9.789, 8.322], [4.136, 4.262, 3.257]], "Sc": [[5.471, 6.431, 9.463], [7.22, 1.738, 6.082], [8.093, 4.632, 4.676], [9.345, 6.745, 7.384], [7.14, 8.967, 5.593], [8.144, 3.974, 8.561], [1.072, 9.411, 6.141], [1.853, 9.817, 2.763]], "Si": [[3.693, 0.914, 0.874], [9.119, 10.016, 8.496], [3.031, 2.044, 6.347], [8.21, 7.367, 0.08], [1.346, 5.057, 9.526], [9.215, 0.962, 3.199], [8.139, 1.82, 0.8], [4.742, 3.871, 4.751], [0.487, 2.452, 5.264], [1.006, 5.254, 4.873], [6.238, 6.064, 6.542], [4.725, 0.968, 4.096], [6.256, 6.221, 3.479]], "Y": [[4.571, 9.287, 7.706], [2.037, 8.419, 9.697], [2.898, 6.124, 7.067], [5.738, 3.325, 1.852], [9.479, 7.814, 3.546], [9.197, 4.664, 1.707], [5.745, 9.172, 1.971], [1.25, 1.946, 8.921], [4.698, 3.353, 8.488], [2.983, 6.121, 2.568]]}}, "structure_relaxed_by_dft": {"cubic_cell_side_angstrom": 10.049, "positions_angstrom": {"N": [[8.936, 1.339, 9.407], [5.702, 2.41, 4.431], [6.091, 7.69, 6.885], [1.292, 1.86, 6.566], [9.006, 2.264, 2.139], [3.768, 3.576, 6.191], [5.769, 5.34, 5.11], [7.143, 4.952, 2.854], [9.743, 5.597, 3.827], [4.02, 0.722, 2.533]], "O": [[2.145, 0.736, 0.547], [2.419, 8.027, 1.711], [0.027, 4.032, 9.225], [5.392, 5.333, 7.839], [8.006, 5.998, 9.279], [1.008, 6.556, 8.831], [1.43, 5.145, 1.052], [4.385, 9.69, 0.034], [7.864, 5.47, 6.719], [4.797, 4.983, 0.625], [1.356, 8.723, 4.315], [6.79, 1.003, 1.236], [6.707, 2.957, 7.666], [7.491, 3.406, 0.361], [8.915, 2.92, 5.503], [6.653, 7.85, 0.451], [0.764, 5.559, 6.402], [8.263, 10.019, 3.902], [2.58, 8.451, 6.983], [2.448, 6.019, 4.54], [5.97, 0.347, 6.597], [2.523, 4.387, 8.675], [0.043, 9.731, 2.164], [9.424, 8.083, 6.01], [8.699, 8.461, 8.961], [8.509, 0.275, 6.925], [7.3, 7.365, 4.128], [3.457, 1.467, 7.858], [5.095, 7.01, 2.763], [3.773, 7.273, 8.94], [9.072, 7.109, 1.353], [5.607, 9.656, 4.193], [3.44, 0.966, 5.179], [4.305, 2.36, 0.374], [1.274, 3.651, 4.569], [0.471, 1.233, 4.155], [0.659, 9.799, 8.32], [4.156, 4.195, 3.338]], "Sc": [[5.417, 6.426, 9.595], [7.147, 1.798, 6.167], [8.109, 4.684, 4.717], [9.416, 6.745, 7.371], [7.121, 8.965, 5.6], [8.079, 4.0, 8.585], [1.059, 9.452, 6.116], [2.008, 9.68, 2.761]], "Si": [[3.755, 0.932, 0.847], [9.062, 10.026, 8.427], [2.996, 2.055, 6.363], [8.157, 7.403, 0.074], [1.298, 5.067, 9.494], [9.334, 0.863, 3.031], [8.096, 1.847, 0.749], [4.768, 3.854, 4.831], [0.43, 2.455, 5.247], [1.04, 5.261, 4.787], [6.254, 6.059, 6.628], [4.739, 0.986, 4.124], [6.248, 6.21, 3.579]], "Y": [[4.587, 9.26, 7.719], [2.086, 8.476, 9.681], [2.898, 6.158, 7.008], [5.71, 3.314, 1.957], [9.46, 7.907, 3.521], [9.154, 4.715, 1.743], [5.799, 9.195, 2.037], [1.173, 1.931, 8.919], [4.609, 3.361, 8.504], [3.164, 5.944, 2.368]]}}, "run_times": ["a learned potential's quench at 7 K/ps in LAMMPS, 4 melts to a run, 4 runs (399 to 401 atoms): 4,269 to 4,955 s each on 4 vCPUs (AMD EPYC).", "a learned potential's quench of 6 small cells in LAMMPS (79 atoms): 238 s on 4 vCPUs (AMD EPYC).", "r²SCAN relaxation, 6 runs (77 to 82 atoms): 20 to 61 s each on 16 vCPUs (AMD EPYC, Intel Xeon).", "r²SCAN single point, 6 runs (77 to 82 atoms): 6 to 16 s each on 16 vCPUs (AMD EPYC, Intel Xeon).", "HSE06 single point, 6 runs (77 to 82 atoms): 16 to 40 s each on 16 vCPUs (AMD EPYC, Intel Xeon)."]}